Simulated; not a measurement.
{"formula": "BaNb3S6", "space_group": "P6_3/mcm", "property": "magnetic ground state among collinear orders", "method": {"name": "r²SCAN", "program": "dft", "known_error": "On metals with no moment on V to Ni or in an f shell in our tests, it told rightly whether a magnet has a net moment or is an antiferromagnet in 4 of 7, gave moments to 7 of 18 that have no magnetic order, and made weak magnets' moments several times too large. Its competing phases and elements may have used any of our builds. Put on one zero, their energies agreed within 0.13 meV per atom in nine of ten, but about one magnetic run in fifty ended in another state."}, "structure": {"cell": {"a": 5.856, "c": 15.876}, "sites": [["Ba", "2b", 0, 0, 0], ["Nb", "2a", 0, 0, 0.25], ["Nb", "4c", "1/3", "2/3", 0.25], ["S", "12k", 0.3361, 0, 0.1528]], "relaxed_in": "r²SCAN", "starting_structure": "a guess, made by putting other elements into another crystal's structure, and relaxing or resizing it with learned potentials"}, "values": {"magnetic_order": "none", "kind_of_order_is_decided_in_this_method": true, "net_moment_μB_per_formula_unit": 0.0}, "ground_state": {"method": "r²SCAN", "program": "dft", "energy_above_hull_meV_per_atom": 0}, "notes_on_the_results": {"notes": ["No lower state came from starting with parallel or opposed spins."]}}